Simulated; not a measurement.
{"property": "nucleation of a metal on a surface: a small cluster, flat against heaped", "metal": "In", "atoms": 6, "substrate": "bare GaAs(110)", "series": ["In clusters on bare GaAs(110), by the number of atoms", "Clusters of 6 atoms on bare GaAs(110), by the metal", "Clusters of 6 In atoms, by the substrate"], "slab": "The slab was cut from the bulk crystal, with 5 atomic layers and a bare, relaxed back. The lowest 2 are held. Its cell has 60 atoms.", "method": "Plane-wave PAW DFT, with a dipole correction, a 2×2 k-mesh shifted off Γ and 0.03 eV of Gaussian smearing, from which the energies are extrapolated to none. r²SCAN+rVV10 (cutoff 450 eV) chose the structures. PBEsol (420 eV) and rev-vdW-DF2 (420 eV) relaxed those again wherever they give a value, with no wider search. All are on r²SCAN+rVV10's lattice. HSE06+D3(BJ) (420 eV) gives single points on r²SCAN+rVV10's structures. In the DFT code each final energy had a search for lower electronic states with collinear spins, which doesn't try every magnetic order. There is no spin–orbit, zero-point or thermal term, and no vibrations were calculated. The free atom is in each method's lowest state, which needn't be the real atom's.", "search": "The learned potentials PET-MAD-S v1.6.0 and PET-OMat-S v1.0.0 (with D3) and a third one relaxed 550 random, grown and altered starts, and any that split or came within 4.3 Å of its periodic image was dropped. r²SCAN+rVV10 at 450 eV on a 1×1 k-mesh shifted off Γ began to relax 21 of their low structures, and went on with 8, of which 3 had the full settings. A potential also chose some of the relaxations' steps, but every structure here ends on DFT's own forces (at most 0.06 eV/Å, or 0.08 in the other relaxed methods).", "definitions": "A cluster is heaped if an atom sits on top of others, or stands over 1.2 Å above one and clearly further from the slab, so an upright one counts. Any other is called flat, and can be tilted, puckered or even three-dimensional. Either may be a saddle. One under which a bond of the slab has parted counts apart, as reacted. Reactions, alloying and defects weren't searched for. But for their difference, the energies are of the lower of flat and heaped, and a positive binding is a gain.", "known_errors": "This method missed our own marks against measurements. In r²SCAN+rVV10, dimers' binding on metals had a median error of 47% (0.09 eV; always guessing the measured median gives 34%), too strong in 6 of 14, with the right sign in 10 of 11 changes over 0.1 eV. Lone atoms' binding, nearly all on metals, had a median error of 26% (0.53 eV; always guessing the measured median gives 15%), too strong in 21 of 26, with the right sign in 48 of 62 changes over 0.1 eV. Whether the flat cluster of six is the lower gave the observed wetting in 50 of 59 pairs, and wrongly said 'wets' in 9 and 'does not wet' in 0, while guessing that metals alone are wetted gets 50. No nitride, silica or passivated face was among these. A search of twice the effort from another seed, on 25 random pairs of this sort, ended over 0.1 eV lower for 8 of 129 structures and as much higher for 1 (by at most 1.2 eV, or 11% of that one's binding against free atoms). It found 6 forms that the first hadn't, and missed 3. With a denser mesh (and a metal one layer thicker) or a wider sheet, the binding per atom of 12 clusters of four against free atoms moved by at most 0.09 eV (2%). Heaped less flat moved by at most 0.11 eV (10% of its mean size), but for one case whose new search missed the lowest heap, by 2.0 eV.", "doubts": ["Some of these results are doubtful; see the notes after them."], "note": "Its flat form's atoms differ in height by 1.6 Å, so that form isn't a level layer.", "energies_eV": {"heaped less flat, for the whole cluster (positive if flat is lower)": {"r²SCAN+rVV10": 0.59, "PBEsol": 0.56, "HSE06+D3(BJ)": 0.61}, "binding per atom, against lone adatoms": {"r²SCAN+rVV10": 0.39, "PBEsol": 0.42, "rev-vdW-DF2": 0.34, "HSE06+D3(BJ)": 0.39}, "binding of the last atom, against a lone adatom": {"r²SCAN+rVV10": 0.68, "PBEsol": 0.67, "rev-vdW-DF2": 0.6}, "binding per atom, against free atoms": {"r²SCAN+rVV10": 2.47, "PBEsol": 2.49, "rev-vdW-DF2": 2.25, "HSE06+D3(BJ)": 2.51}, "binding against two clusters, of 4 and 2 atoms": {"r²SCAN+rVV10": 1.0, "PBEsol": 0.84, "rev-vdW-DF2": 0.64, "HSE06+D3(BJ)": 0.99}, "binding against two clusters, of 3 and 3 atoms": {"r²SCAN+rVV10": 1.01, "PBEsol": 0.9, "rev-vdW-DF2": 0.85}}, "agreement_on_the_sign": {"heaped less flat, for the whole cluster (positive if flat is lower)": "all 3 methods agree", "binding per atom, against lone adatoms": "all 4 methods agree"}, "changes_of_form": ["In rev-vdW-DF2 the heaped cluster became flat."], "structures_in_r²SCAN+rVV10": {"surface_cell_ang": [[11.98, 0.0], [0.0, 11.3]], "flat": {"shape": "three-dimensional", "raised_atoms": 0, "distances_between_neighbours_ang": [2.92, 2.93, 2.93, 3.0, 3.03, 3.82], "each_atom's_nearest_in_the_slab_ang": ["Ga 2.95", "As 2.93", "Ga 2.72, As 2.86", "Ga 2.73, As 2.82, Ga 3.09", "Ga 2.77, As 2.80", "Ga 2.84, As 2.91, As 3.12"], "heights_over_the_clean_slab's_highest_atom_but_H_ang": [2.65, 2.63, 1.4, 1.03, 1.23, 1.28], "largest_move_of_a_slab_atom_but_H_ang": 0.71, "bader_charge_e": 1.65, "atoms'_Hirshfeld_moments_muB": [0.0, 0.0, 0.0, 0.0, 0.0, 0.0], "moment_of_the_cell_muB": 0.0, "highest_filled_and_lowest_empty_level_on_the_mesh_from_the_vacuum_eV": [-4.44, -3.76], "binding_within_the_cluster_lifted_off_and_frozen_eV": 7.52, "binding_of_that_frozen_cluster_to_the_slab_eV": 7.28, "distance_to_its_periodic_image_ang": 6.6, "atoms_from_its_middle_ang": ["In -0.92 -1.33 0.95", "In 0.95 1.05 0.93", "In -3.33 -2.38 -0.31", "In 1.37 -2.40 -0.67", "In -1.15 2.54 -0.47", "In 3.09 2.53 -0.43"], "nearest_slab_atoms_ang": ["Ga -4.92 -0.72 -1.77", "Ga 3.04 -0.74 -2.06", "Ga -1.02 4.93 -1.85", "As -2.87 0.79 -1.84", "As 1.05 -4.98 -1.76", "Ga 3.11 4.93 -1.95", "As -2.98 -4.82 -1.76", "As 4.97 0.70 -1.68", "As 1.04 0.78 -1.99", "Ga -0.93 -0.79 -1.96"]}, "heaped": {"shape": "three-dimensional", "raised_atoms": 1, "distances_between_neighbours_ang": [2.89, 2.89, 2.92, 2.92, 3.06, 3.66], "each_atom's_nearest_in_the_slab_ang": ["Ga 2.77, As 3.01, As 3.15", "As 2.97", "Ga 2.76, As 2.81, As 3.08", "As 4.02", "Ga 2.77, As 3.00, As 3.16", "Ga 2.76, As 2.82, As 3.07"], "heights_over_the_clean_slab's_highest_atom_but_H_ang": [1.46, 2.69, 1.31, 3.17, 1.46, 1.31], "largest_move_of_a_slab_atom_but_H_ang": 0.78, "bader_charge_e": 1.69, "atoms'_Hirshfeld_moments_muB": [0.0, 0.0, 0.0, 0.0, 0.0, 0.0], "moment_of_the_cell_muB": 0.0, "highest_filled_and_lowest_empty_level_on_the_mesh_from_the_vacuum_eV": [-4.13, -3.36], "binding_within_the_cluster_lifted_off_and_frozen_eV": 7.41, "binding_of_that_frozen_cluster_to_the_slab_eV": 6.8, "distance_to_its_periodic_image_ang": 5.7, "atoms_from_its_middle_ang": ["In -1.83 3.01 -0.44", "In 0.01 1.09 0.79", "In -2.12 -2.59 -0.59", "In -0.01 -1.93 1.27", "In 1.84 3.01 -0.44", "In 2.11 -2.59 -0.59"], "nearest_slab_atoms_ang": ["Ga 2.05 -0.32 -2.16", "Ga -2.06 -0.32 -2.16", "Ga 1.94 5.27 -2.03", "Ga -1.94 5.27 -2.03", "As -3.81 -4.37 -1.96", "As 3.81 -4.37 -1.96", "As 0.00 1.12 -2.18", "As 3.87 1.35 -1.91", "As -3.87 1.36 -1.91", "As 0.00 -4.37 -1.93"]}}, "states_in_HSE06+D3(BJ)": {"flat": {"moment_of_the_cell_muB": 0.0, "highest_filled_and_lowest_empty_level_on_the_mesh_from_the_vacuum_eV": [-4.46, -3.58]}, "heaped": {"moment_of_the_cell_muB": 0.0, "highest_filled_and_lowest_empty_level_on_the_mesh_from_the_vacuum_eV": [-4.13, -3.17]}, "clean slab": {"band_edges_from_the_vacuum_on_a_2x2_mesh_through_Gamma_eV": [-5.33, -4.0]}, "D3's_part_of_heaped_less_flat_which_can_jump_with_coordination_eV": 0.11}, "lone_adatom": {"binding_against_the_free_atom_eV": {"r²SCAN+rVV10": 2.07, "PBEsol": 2.08, "rev-vdW-DF2": 1.91, "HSE06+D3(BJ)": 2.13}, "in_r²SCAN+rVV10": {"each_atom's_nearest_in_the_slab_ang": ["Ga 2.87, As 3.09, As 3.11"], "heights_over_the_clean_slab's_highest_atom_but_H_ang": [1.41], "largest_move_of_a_slab_atom_but_H_ang": 0.46, "bader_charge_e": 0.41, "atoms'_Hirshfeld_moments_muB": [0.4], "moment_of_the_cell_muB": 1.0, "highest_filled_and_lowest_empty_level_on_the_mesh_from_the_vacuum_eV": [-4.45, -3.71]}}, "free_atom's_unpaired_electrons": {"r²SCAN+rVV10": 1.0, "PBEsol": 1.0, "rev-vdW-DF2": 1.0, "HSE06+D3(BJ)": 1.0}, "clean_slab_in_r²SCAN+rVV10": {"band_edges_from_the_vacuum_on_a_2x2_mesh_through_Gamma_eV": [-5.17, -4.16]}, "other_runs": "Those of the lone adatom, the clean slab and the other references are in this pair's record of two atoms, and each smaller cluster's in its own.", "notes_on_the_results": {"doubts": ["With 5 In a learned potential gave a lower structure that came too near its periodic image, such as an endless chain, so a larger cell may hold a lower and longer shape.", "The program questioned the state or energy of the lone adatom in HSE06+D3(BJ) (dispersion_reference_change), the flat cluster of 5 in r²SCAN+rVV10 (unconfirmed_state) and the flat cluster of 5 in PBEsol (unconfirmed_state)."]}, "run_times": ["relaxations with a learned potential, and not DFT, 5 runs (66 atoms): 1 to 25 s each on one shared H100.", "search for a cluster's structures on the learned potential PET-MAD-S v1.6.0 (66 atoms): 413 s on 8 vCPUs (AMD EPYC).", "search for a cluster's structures on the learned potential PET-OMat-S v1.0.0 (66 atoms): 612 s on 8 vCPUs (AMD EPYC).", "r²SCAN+rVV10 points of a first look at a cluster, in the DFT code, 8 runs (66 atoms): 88 to 236 s each on 8 vCPUs (AMD EPYC, Intel Xeon).", "r²SCAN+rVV10 points of a first look at a cluster (first steps chosen on PET-MAD-S v1.6.0, corrected to them), in the DFT code, 5 runs (66 atoms): 116 to 498 s each on 8 vCPUs (AMD EPYC, Intel Xeon).", "r²SCAN+rVV10 points of a first look at a cluster (first steps chosen on PET-OMat-S v1.0.0, corrected to them), in the DFT code, 8 runs (66 atoms): 95 to 407 s each on 8 vCPUs (AMD EPYC, Intel Xeon).", "r²SCAN+rVV10 points that relax a cluster (first steps chosen on PET-OMat-S v1.0.0, corrected to them), in the DFT code, 6 runs (66 atoms): 88 to 279 s each on 8 vCPUs (Intel Xeon).", "r²SCAN+rVV10 points that relax a cluster (first steps chosen on PET-MAD-S v1.6.0, corrected to them), in the DFT code (66 atoms): 162 s on 8 vCPUs (Intel Xeon).", "r²SCAN+rVV10 points that relax a cluster, with the search for lower states (first steps chosen on PET-OMat-S v1.0.0, corrected to them), in the DFT code, 3 runs (66 atoms): 211 to 626 s each on 16 vCPUs (AMD EPYC, Intel Xeon).", "PBEsol points that relax a cluster, with the search for lower states (first steps chosen on PET-OMat-S v1.0.0, corrected to them), in the DFT code, 2 runs (66 atoms): 218 to 413 s each on 16 vCPUs (Intel Xeon).", "rev-vdW-DF2 points that relax a cluster, with the search for lower states (first steps chosen on PET-OMat-S v1.0.0, corrected to them), in the DFT code, 2 runs (66 atoms): 238 to 420 s each on 16 vCPUs (Intel Xeon).", "HSE06+D3(BJ) single point of a cluster on its slab, with the search for lower states, in the DFT code, 2 runs (66 atoms): 1,516 to 1,697 s each on 32 vCPUs (AMD EPYC 9755).", "r²SCAN+rVV10 single points of a cluster lifted off its slab, with the search for lower states, in the DFT code, 2 runs (6 atoms): 152 to 315 s each on 8 vCPUs (AMD EPYC, Intel Xeon)."]}